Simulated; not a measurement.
{"formula": "Ca3Pd4Sn4", "space_group": "I-43m", "property": "orbital make-up of the electronic states", "method": {"name": "r²SCAN, with Löwdin's projections of the states", "program": "our DFT code", "known_error": "In our tests on 61 crystals, our DFT code and VASP agreed within 0.05 eV on a centre and 1 point on a share nine times in ten, but another choice of orbitals often changes a share by 10 to 60% of itself, and typically moves a centre by 0.1 eV, or by 0.3 for an early metal's d and 0.7 for a metal's p."}, "notes": ["Our DFT code projects the states on free atoms' orbitals, made orthogonal by Löwdin's method, and our own script averages over energy, so counts and shares are approximate.", "A shell's centre is the mean energy of the middle 80% of its filled states, over all its element's atoms, and its marks are the means around their 10% and 90% points. Its count includes its share of the bonds, so a formally empty shell has one too.", "Energies are from the Fermi level, and states are counted down to −12 eV, or −17 for Sn 5s and Sn 5p. A shell may have gaps between its marks, so its centre is a mean and needn't be a level. Weight in a distant band can pull a mark far out, and the centre too.", "Densities of states are of both spins, and are converged to about 5%, except beside narrow peaks and in dips. Those at the Fermi level are averaged over about 0.1 eV, so beside a steep edge they take in its tail.", "The rest of the states lies in shells that aren't named, such as most elements' outer s, or in no orbital, as between the atoms. Most metals' empty p shells aren't projected on, so their neighbours' counts and shares take in part of that weight.", "The empty d shell of Ca is projected on for the shares, and not for the counts.", "The d shell of Ca is wide enough to take in part of the neighbours' states, so its weight at the Fermi level can be too high.", "These states are calculated without spin–orbit coupling, which would split Sn 5p."], "values": {"filled_shells": {"Pd 4d": {"electrons_per_atom": 9.4, "centre_eV": -3.44, "lower_mark_eV": -4.7, "upper_mark_eV": -2.0}, "Sn 5s": {"electrons_per_atom": 1.6, "centre_eV": -7.66, "lower_mark_eV": -8.9, "upper_mark_eV": -2.6}, "Sn 5p": {"electrons_per_atom": 3.2, "centre_eV": -2.63, "lower_mark_eV": -4.8, "upper_mark_eV": -0.3}}, "states_at_the_fermi_level_per_eV_per_atom": 0.51, "mean_states_per_eV_per_atom_in_ranges_from_the_fermi_level": {"−1.5 to 0 eV": 0.48, "−0.3 to 0 eV": 0.66, "0 to 0.3 eV": 0.45, "0 to 1.5 eV": 0.44}, "shares_at_the_fermi_level_percent": {"Sn 5p": 45, "Pd 4d": 23, "Ca 3d": 23, "Sn 5s": 3, "the rest": 7}, "states_at_the_fermi_level_per_eV_per_atom_of_its_element": {"Ca 3d": 0.42, "Pd 4d": 0.32, "Sn 5s": 0.039, "Sn 5p": 0.63}}, "structure": {"cell": {"a": 8.104}, "sites": [["Ca", "6b", 0, 0.5, 0.5], ["Pd", "8c", 0.1318, 0.1318, 0.1318], ["Sn", "8c", 0.311, 0.311, 0.311]], "relaxed_in": "r²SCAN", "starting_structure": "a guess, made by putting other elements into a known structure and scaling its cell"}, "ground_state": {"method": "r²SCAN", "program": "our DFT code", "energy_above_hull_meV_per_atom": 113, "magnetic_order": "none"}, "notes_on_the_results": {"notes": ["Within 1.5 eV of the Fermi level the density of states, per eV and atom and averaged over about 0.1 eV, is highest (0.74) at the upper end of that range. Within 1.5 eV of the Fermi level it is lowest (0.26) at +0.75 eV."]}, "run_times": {"this_property": ["Our DFT code, r²SCAN single point with density of states, 2 runs (11 atoms, 6×6×6 k-mesh, 12×12×12 k-mesh for the density of states): 33 to 34 s each on 16 vCPUs (AMD EPYC).", "Of these, the runs added for the analysis of the shells (methods run: r²SCAN) used 9.1 vCPU-minutes.", "Of these, the runs added for the analysis of the Fermi level (methods run: r²SCAN) used 8.8 vCPU-minutes.", "A calculation may also rest on runs that weren't added for it."]}}